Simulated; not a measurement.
{"formula": "MnCmSe3", "space_group": "Cmcm", "property": "band gap", "method": {"name": "HSE06, without phonons or spin–orbit coupling", "program": "dft"}, "notes": ["HSE06 exaggerates a metal's splitting of the spins, and can make a half-metal of one that really has no such gap, or no moments.", "The calculation keeps the crystal's symmetry, so it could miss a gap that needs orbitals or charges to order, or atoms to pair.", "The remaining notes are on the crystal's structure and ground state.", "Nearly all the compounds of Cm from which the hull is built are copies of like elements' compounds, so a missing competing phase is likelier than usual.", "Without a U, r²SCAN can turn an insulating sulfide or selenide with moments into a metal, as r²SCAN did GaV₄S₈ in our tests, though most such metals had no gap in HSE06 either.", "r²SCAN can give a metal moments that are too large, or that the real one lacks, and can choose the wrong order."], "caution": "Some of these results are doubtful; see the notes after them.", "structure": {"cell": {"a": 3.926, "b": 12.139, "c": 9.496}, "sites": [["Mn", "4a", 0, 0, 0], ["Cm", "4c", 0, 0.2481, 0.25], ["Se", "4c", 0, 0.9266, 0.25], ["Se", "8f", 0, 0.3576, 0.5461]], "relaxed_in": "r²SCAN", "starting_structure": "a guess, made by putting other elements into another crystal's structure, with its cell estimated from like compounds, by learned potentials and a fit to DFT's volumes"}, "values": {"band_gap_eV": 0.0, "gap_of_one_spin_eV": 1.62}, "ground_state": {"method": "r²SCAN", "program": "dft", "energy_above_hull_meV_per_atom": 39, "band_gap_eV": 0.0, "band_gap_with_spin_orbit_eV": 0.0, "magnetic_order": "ferromagnetic"}, "notes_on_the_results": {"notes": ["It is a half-metal in HSE06: the minority spin has a gap of 1.62 eV, with the Fermi level about 0.3 eV above the gap's lower edge.", "In r²SCAN it is a half-metal too."], "on_the_method": {"known_error": "In our tests HSE06 and r²SCAN disagreed on which magnets are half-metals, as on Co₂MnSi and Co₂FeSi, and we have no test of one spin's gap against measurement."}}, "run_times": {"this_property": ["HSE06 single point with band energies (10 atoms, 96 k-points, bands at 6 k-points, spin-polarised): 14 min on 16 vCPUs (Intel Xeon).", "HSE06 single point with band energies (10 atoms, 96 k-points, bands at 6 k-points, spin-polarised): 3.3 min on 32 vCPUs (Intel Xeon).", "PBEsol+U single point, 3 runs (10 atoms, 12 k-points, spin-polarised): 16 to 22 s each on 4 vCPUs (Intel Xeon), summing to 55 s.", "PBEsol+U search for the lowest filling of the orbitals (10 atoms, 12 k-points, spin-polarised, light settings): 28 s on 4 vCPUs (Intel Xeon).", "Together these used 5.6 vCPU-hours."]}}